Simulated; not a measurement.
{"material": "P6₃/mmc Er(10-11) on Pm-3m KHgF₃(110)", "family": "metals on semiconductors and insulators", "design": {"substrate": "KHgF3", "film": "Er", "fit": 1}, "method": "One abrupt interface between two stoichiometric slabs in vacuum, at 0 K, with the film strained to the substrate. The bulk runs that line the slabs up are on that build too, but HSE06's edges are from an earlier one, and keep the places that they have there against the middle of r²SCAN+rVV10's gap. Indices are on the axes of each space group's standard setting. Each crystal was relaxed beforehand in r²SCAN+rVV10 in VASP. The learned potential PET-MAD ranked its faces and endings, and with D3 chose the arrangement, and but for magnetic metals and some other magnets set the film's thinning and inner displacements and each slab's far face, which DFT holds as they are. On earlier builds of our DFT code (PAW, 480 eV, dipole correction), r²SCAN+rVV10 first relaxed up to 6 Å on each side of the interface, and the same atoms of each slab alone, for up to three pairs of endings. The values are those of the pair with the highest work of separation less the cost of its two cuts, which is the potential's less what the bare slabs gain in DFT. Band edges are those of the unstrained bulk crystals in HSE06, plus any spin–orbit shift, lined up by the atoms' potentials in each slab's middle, and followed to the interface along any field there. The spin–orbit shifts of KHgF₃ are from r²SCAN in VASP.", "check_against_measurements": {"summary": "The barriers were compared with published measurements on 249 pairs, whatever face was measured and with a pair's two barriers related by its measured gap, and were 0.45 eV off for electrons and 0.53 for holes (root mean square), with the largest misses on wide gaps. Their differences between two substrates under one metal beat predicting none, though for electrons only narrowly without the gaps of over 5 eV, but those between two metals on one substrate didn't: they were 0.44 eV off against 0.38, though 70% of those measured at 0.2 eV or more had the right sign. The works were compared with those of 62 pairs, mostly from liquid drops on ceramics or glass and then raised by 28% (the median by which the solid metals' calculated surface energies exceed their liquids' measured surface tensions), and were 0.76 J/m² too high on average, most of all on nitrides, SiC and diamond, and their differences were worse than predicting none (1.04 against 0.54 J/m²). The dipole is unchecked. Where two metals' barriers were calculated to differ by 0.65 eV or more, the measured difference was typically a third of that, so a ranking of metals is the calculation's, and may not hold in real contacts. The 25 electron barriers that were calculated at 0.6 eV or less, with 1.5 eV or more for holes, were 0.5 eV too low on average. About a fifth of the library was added after this comparison: most of its magnets, ordered alloys and semimetals, every crystal of over 24 atoms, and those with Pr, Nd or a noble gas. Eleven electron barriers with those metals, seven of them Cr's, were then 0.77 eV off, or 0.43 without Cr on BN, which was 2.2 eV too low. Three more were stopped unfinished.", "properties": {"electron barrier": {"bar": "missed, with an error in a change of substrate of 0.63 eV, against a bar of 0.40 and 1.31 for predicting no change", "least_change_taken_as_resolved": "0.65 eV"}, "hole barrier": {"bar": "missed, with an error in a change of substrate of 0.80 eV, against a bar of 0.40 and 1.71 for predicting no change", "least_change_taken_as_resolved": "0.8 eV"}}, "failed": {"a barrier's change between two metals on one substrate": "an error of 0.44 eV, against a bar of 0.40 and 0.38 for predicting no change", "work of separation": "an error in a change of 1.04 J/m², against a bar of 0.45 and 0.54 for predicting no change"}}, "known_limit": "Against measurements of liquid metals on crystals with a gap, this method's works of separation did worse than predicting no change. They are those of ideal, clean faces, and can be many times the measured ones, above all on diamond, SiC and nitrides.", "warnings": ["Nothing tests how far the two crystals would react in time, or whether this interface could be grown. Other faces, endings or oxygen contents can give very different values."], "caution": "Some of these results are doubtful; see the notes after them.", "substrate": {"formula": "KHgF3", "space_group": "Pm-3m", "lattice_lengths_A": [4.51, 4.51, 4.51], "face": "(110)", "cells_in_the_ending": 1, "outer_planes_before_relaxing": "F, KHgF at 1.6 Å (the cut goes through a plane of F₂, and leaves it partly filled, with F)", "on_the_relaxed_bare_face": "each element's outermost atom lies at a depth of 0.0 Å for F, 0.9 Å for Hg and 1.1 Å for K", "hse06_gap_eV": 2.17, "r2scan_rvv10_gap_without_spin_orbit_coupling_eV": 1.03, "spin_orbit_coupling_included": true, "bare_ionisation_energy_eV": 7.03, "bare_electron_affinity_eV": 4.86}, "film": {"formula": "Er", "space_group": "P6_3/mmc", "lattice_lengths_A": [3.568, 3.568, 5.516], "face": "(10-11)", "cells_in_the_ending": 1, "outer_planes_before_relaxing": "Er, Er at 0.4 Å, Er at 2.7 Å", "note": "The lattice lengths are the unstrained crystal's, and the bare levels the strained film's.", "bare_work_function_eV": 3.28}, "fit": "5 cells of Er(10-11) on 4 of KHgF₃(110), with [1-543] along [1-12], in 115.1 Å² and 190 atoms; the film is strained by +1.1% and +0.9% in the plane and −0.7% along its normal", "values": {"electron_barrier_eV": 0.27, "hole_barrier_eV": 1.9, "work_of_separation_J_per_m2": 5.34, "shortest_distance_across_A": 2.07, "interface_dipole_eV": -1.85}, "standard_errors": {"electron_barrier_eV": 0.2, "hole_barrier_eV": 0.2, "interface_dipole_eV": 0.2}, "definitions": {"electron_barrier_eV": "The substrate's conduction edge less the Fermi level.", "hole_barrier_eV": "The Fermi level less the substrate's valence edge.", "work_of_separation_J_per_m2": "The energy to part the interface into two relaxed slabs, with the film still strained.", "shortest_distance_across_A": "The shortest distance between an atom of the substrate and one of the film.", "interface_dipole_eV": "How far joining raises the film's levels against the substrate's, from where a common vacuum level puts them.", "standard_errors": "Rough allowances for tied endings, a field in a slab, charge in r²SCAN's bands or a semimetal's gap on the k-mesh. They aren't statistical, and leave out the method's own error."}, "search": ["the learned potential PET-MAD, with D3's dispersion, relaxed 32 placings, and has a work of separation of 4.63 J/m² for this one", "KHgF₃ ends, before relaxing and in one cell of its face, in F, KHgF at 1.6 Å (the cut goes through a plane of F₂, and leaves it partly filled, with F)", "Er ends, before relaxing and in one cell of its face, in Er, Er at 0.4 Å, Er at 2.7 Å", "the potential has no spin, and was given Y in place of Er"], "other_endings": [], "bonding": "shortest distance across 2.07 Å (Er–F, the film's atom first); contacts within 1.17 times their covalent radii and 0.7 Å of both atoms' shortest: Er–F 23.5 per nm² at 2.07–2.42 Å, Er–Hg 1.7 per nm² at 3.14–3.25 Å", "structure": {"cell_A": [[9.02, 6.378, 0.0], [-9.02, 6.378, 0.0], [0.0, 0.0, 48.0]], "symbols": "F K Hg F F F K Hg F F F K Hg F F F K Hg F F F K Hg F F F K Hg F F F K Hg F F F K Hg F F F K Hg F F F K Hg F F F K Hg F F F K Hg F F F K Hg F F F K Hg F F F K Hg F F F K Hg F F F K Hg F F F K Hg F F F K Hg F F F K Hg F F F K Hg F F F K Hg F F F K Hg F F F K Hg F F F K Hg F F F K Hg F F F K Hg F F F K Hg F F Er Er Er Er Er Er Er Er Er Er Er Er Er Er Er Er Er Er Er Er Er Er Er Er Er Er Er Er Er Er Er Er Er Er Er Er Er Er Er Er Er Er Er Er Er Er Er Er Er Er", "substrate_atoms": 140, "positions_from_the_learned_potential_A": [[-2.28, 10.89, 6.9], [-4.53, 5.49, 8.13], [-2.28, 9.13, 7.99], [-4.54, 9.17, 8.69], [-2.28, 7.1, 8.6], [-2.3, 10.78, 9.8], [4.49, 3.28, 11.26], [-2.27, 6.4, 10.85], [-4.52, 6.52, 11.09], [-2.26, 11.16, 12.51], [-2.26, 7.97, 12.51], [-4.51, 6.38, 14.1], [-2.26, 9.57, 14.1], [-4.51, 9.57, 14.1], [-2.26, 7.97, 15.7], [-2.26, 11.16, 15.7], [4.51, 3.19, 17.29], [-2.26, 6.38, 17.29], [-4.51, 6.38, 17.29], [6.77, 4.78, 18.89], [-2.26, 7.97, 18.89], [-4.51, 6.38, 20.48], [-2.26, 9.57, 20.48], [4.51, 3.19, 20.48], [-2.26, 7.97, 22.08], [-2.26, 11.16, 22.08], [4.43, 3.14, 23.24], [-2.15, 6.43, 23.69], [-4.44, 5.88, 23.44], [6.66, 5.53, 26.63], [-2.55, 8.05, 25.46], [-4.3, 6.06, 25.94], [-3.32, 8.82, 27.54], [4.28, 5.14, 28.17], [5.62, 7.47, 28.46], [2.23, 4.52, 6.9], [-0.02, 11.86, 8.13], [2.23, 2.75, 7.99], [-0.03, 2.79, 8.69], [-6.79, 7.1, 8.6], [2.21, 4.4, 9.8], [-0.02, 3.28, 11.26], [-6.78, 6.4, 10.85], [-0.01, 0.14, 11.09], [2.26, 4.78, 12.51], [-6.77, 7.97, 12.51], [0.0, 0.0, 14.1], [2.26, 3.19, 14.1], [-0.0, 3.19, 14.1], [2.26, 1.59, 15.7], [2.26, 4.78, 15.7], [0.0, 3.19, 17.29], [-6.77, 6.38, 17.29], [0.0, 0.0, 17.29], [2.26, 4.78, 18.89], [2.26, 1.59, 18.89], [0.0, 0.0, 20.48], [2.26, 3.19, 20.48], [0.0, 3.19, 20.48], [2.26, 1.59, 22.08], [2.26, 4.78, 22.08], [-0.34, 3.15, 23.24], [-6.68, 6.43, 23.7], [0.01, 12.51, 23.62], [2.17, 5.62, 25.78], [-5.96, 8.17, 25.18], [-0.04, 0.21, 26.12], [2.6, 2.19, 27.47], [0.61, 4.6, 28.85], [2.27, 7.29, 28.53], [2.23, 10.89, 6.9], [-0.02, 5.49, 8.13], [2.23, 9.13, 7.99], [-0.03, 9.17, 8.69], [2.23, 7.1, 8.6], [2.21, 10.78, 9.8], [-0.02, 9.66, 11.26], [2.24, 6.4, 10.85], [-0.01, 6.52, 11.09], [2.26, 11.16, 12.51], [2.26, 7.97, 12.51], [0.0, 6.38, 14.1], [2.26, 9.57, 14.1], [-0.0, 9.57, 14.1], [2.26, 7.97, 15.7], [2.26, 11.16, 15.7], [-0.0, 9.57, 17.29], [2.26, 6.38, 17.29], [0.0, 6.38, 17.29], [-6.77, 4.78, 18.89], [2.26, 7.97, 18.89], [0.0, 6.38, 20.48], [2.26, 9.57, 20.48], [-0.0, 9.57, 20.48], [2.26, 7.97, 22.08], [2.26, 11.16, 22.08], [0.11, 9.73, 23.09], [2.19, 6.39, 23.71], [0.04, 7.15, 23.63], [-6.82, 5.44, 25.75], [2.4, 8.78, 25.7], [0.16, 7.2, 26.17], [2.46, 10.17, 27.53], [-0.8, 10.48, 28.57], [8.46, 6.76, 28.78], [-2.28, 4.52, 6.9], [4.49, 5.49, 8.13], [-2.28, 2.75, 7.99], [4.48, 9.17, 8.69], [6.74, 7.1, 8.6], [-2.3, 4.4, 9.8], [-4.53, 3.28, 11.26], [6.75, 6.4, 10.85], [4.5, 6.52, 11.09], [-2.26, 4.78, 12.51], [6.77, 7.97, 12.51], [4.51, 6.38, 14.1], [-2.26, 3.19, 14.1], [4.51, 9.57, 14.1], [-2.26, 1.59, 15.7], [-2.26, 4.78, 15.7], [-4.51, 3.19, 17.29], [6.77, 6.38, 17.29], [4.51, 6.38, 17.29], [-2.26, 4.78, 18.89], [-2.26, 1.59, 18.89], [4.51, 6.38, 20.48], [-2.26, 3.19, 20.48], [-4.51, 3.19, 20.48], [-2.26, 1.59, 22.08], [-2.26, 4.78, 22.08], [4.46, 9.56, 23.08], [6.75, 6.37, 23.73], [4.49, 6.44, 23.67], [-1.75, 5.09, 25.49], [-1.96, 1.84, 25.2], [4.3, 7.08, 26.18], [-1.54, 3.17, 27.21], [-3.28, 5.6, 28.27], [-0.78, 7.27, 28.56], [2.34, 1.99, 41.1], [-6.68, 4.94, 40.65], [-4.88, 6.88, 38.47], [-4.88, 3.45, 37.99], [-6.69, 5.36, 35.64], [-4.88, 8.3, 35.19], [-4.89, 3.84, 32.89], [-6.73, 6.83, 32.41], [-4.89, 8.68, 30.17], [-4.87, 5.29, 29.74], [-3.08, 8.37, 41.1], [-3.07, 4.94, 40.65], [-1.27, 6.88, 38.47], [-1.27, 3.45, 37.99], [-3.08, 5.36, 35.64], [-1.27, 8.3, 35.19], [-1.26, 3.81, 32.77], [-3.08, 6.78, 32.44], [-1.27, 8.76, 30.13], [-1.42, 5.35, 29.46], [0.53, 8.37, 41.1], [0.53, 4.94, 40.65], [2.34, 6.88, 38.47], [2.34, 3.45, 37.99], [0.53, 5.36, 35.64], [2.33, 8.3, 35.19], [2.31, 3.84, 32.78], [0.52, 6.77, 32.5], [2.39, 8.65, 30.28], [2.56, 5.34, 29.44], [-1.27, 1.99, 41.1], [-1.27, 11.32, 40.65], [0.53, 0.51, 38.47], [0.53, 9.83, 37.99], [-1.27, 11.74, 35.64], [0.53, 1.92, 35.19], [0.53, 10.2, 32.89], [7.77, 6.77, 32.44], [0.46, 2.35, 29.74], [0.75, 11.59, 29.81], [4.14, 8.37, 41.1], [4.14, 4.94, 40.65], [5.95, 6.88, 38.47], [-3.08, 9.83, 37.99], [4.14, 5.36, 35.64], [5.94, 8.3, 35.19], [-3.08, 10.23, 32.75], [4.13, 6.75, 32.48], [-3.15, 2.3, 30.24], [6.37, 5.42, 28.72]], "relaxed_positions_A": [[-2.28, 10.89, 6.9], [-4.53, 5.49, 8.13], [-2.28, 9.13, 7.99], [-4.54, 9.17, 8.69], [-2.28, 7.1, 8.6], [-2.3, 10.78, 9.8], [4.49, 3.28, 11.26], [-2.27, 6.4, 10.85], [-4.52, 6.52, 11.09], [-2.26, 11.16, 12.51], [-2.26, 7.97, 12.51], [-4.51, 6.38, 14.1], [-2.26, 9.57, 14.1], [-4.51, 9.57, 14.1], [-2.26, 7.97, 15.7], [-2.26, 11.16, 15.7], [4.51, 3.19, 17.29], [-2.26, 6.38, 17.29], [-4.51, 6.38, 17.29], [6.77, 4.78, 18.89], [-2.26, 7.97, 18.89], [-4.51, 6.38, 20.48], [-2.26, 9.57, 20.48], [4.51, 3.19, 20.48], [-2.26, 7.97, 22.08], [-2.26, 11.16, 22.08], [4.49, 3.33, 23.12], [-2.21, 6.38, 23.69], [-4.29, 5.76, 23.81], [5.79, 7.91, 28.23], [-2.7, 8.37, 25.09], [-4.43, 6.72, 26.12], [-3.36, 9.65, 27.06], [4.25, 5.77, 28.11], [5.97, 7.18, 30.65], [2.23, 4.52, 6.9], [-0.02, 11.86, 8.13], [2.23, 2.75, 7.99], [-0.03, 2.79, 8.69], [-6.79, 7.1, 8.6], [2.21, 4.4, 9.8], [-0.02, 3.28, 11.26], [-6.78, 6.4, 10.85], [-0.01, 0.14, 11.09], [2.26, 4.78, 12.51], [-6.77, 7.97, 12.51], [0.0, 0.0, 14.1], [2.26, 3.19, 14.1], [0.0, 3.19, 14.1], [2.26, 1.59, 15.7], [2.26, 4.78, 15.7], [0.0, 3.19, 17.29], [-6.77, 6.38, 17.29], [0.0, 0.0, 17.29], [2.26, 4.78, 18.89], [2.26, 1.59, 18.89], [0.0, 0.0, 20.48], [2.26, 3.19, 20.48], [0.0, 3.19, 20.48], [2.26, 1.59, 22.08], [2.26, 4.78, 22.08], [-0.2, 2.69, 23.09], [-6.58, 6.4, 23.62], [0.17, 12.69, 23.49], [0.68, 6.14, 27.83], [-6.24, 8.33, 25.07], [0.15, 0.53, 25.87], [2.34, 3.23, 27.13], [0.45, 4.86, 29.97], [2.7, 7.82, 28.49], [2.23, 10.89, 6.9], [-0.02, 5.49, 8.13], [2.23, 9.13, 7.99], [-0.03, 9.17, 8.69], [2.23, 7.1, 8.6], [2.21, 10.78, 9.8], [-0.02, 9.66, 11.26], [2.24, 6.4, 10.85], [-0.01, 6.52, 11.09], [2.26, 11.16, 12.51], [2.26, 7.97, 12.51], [0.0, 6.38, 14.1], [2.26, 9.57, 14.1], [0.0, 9.57, 14.1], [2.26, 7.97, 15.7], [2.26, 11.16, 15.7], [0.0, 9.57, 17.29], [2.26, 6.38, 17.29], [0.0, 6.38, 17.29], [-6.77, 4.78, 18.89], [2.26, 7.97, 18.89], [0.0, 6.38, 20.48], [2.26, 9.57, 20.48], [0.0, 9.57, 20.48], [2.26, 7.97, 22.08], [2.26, 11.16, 22.08], [0.05, 9.75, 23.02], [2.08, 5.19, 24.65], [-0.14, 6.79, 23.7], [-6.71, 5.65, 25.75], [2.18, 9.17, 25.82], [-0.01, 7.88, 25.91], [2.34, 10.61, 27.57], [-0.97, 11.08, 28.4], [8.23, 7.18, 29.07], [-2.28, 4.52, 6.9], [4.49, 5.49, 8.13], [-2.28, 2.75, 7.99], [4.48, 9.17, 8.69], [6.74, 7.1, 8.6], [-2.3, 4.4, 9.8], [-4.53, 3.28, 11.26], [6.75, 6.4, 10.85], [4.5, 6.52, 11.09], [-2.26, 4.78, 12.51], [6.77, 7.97, 12.51], [4.51, 6.38, 14.1], [-2.26, 3.19, 14.1], [4.51, 9.57, 14.1], [-2.26, 1.59, 15.7], [-2.26, 4.78, 15.7], [-4.51, 3.19, 17.29], [6.77, 6.38, 17.29], [4.51, 6.38, 17.29], [-2.26, 4.78, 18.89], [-2.26, 1.59, 18.89], [4.51, 6.38, 20.48], [-2.26, 3.19, 20.48], [-4.51, 3.19, 20.48], [-2.26, 1.59, 22.08], [-2.26, 4.78, 22.08], [4.52, 8.92, 23.02], [6.48, 5.4, 24.89], [4.46, 6.39, 24.02], [-1.95, 6.05, 26.75], [-1.66, 2.3, 25.33], [4.19, 7.7, 26.1], [-0.9, 3.36, 27.14], [-3.3, 4.73, 28.56], [-0.95, 8.06, 28.28], [2.35, 2.47, 40.68], [-6.67, 5.42, 40.23], [-4.86, 7.36, 38.05], [-4.86, 3.93, 37.57], [-6.67, 5.84, 35.22], [-4.87, 8.77, 34.77], [-4.89, 4.26, 32.59], [-6.65, 7.33, 32.14], [-4.86, 9.14, 29.78], [-4.93, 5.72, 29.68], [-3.06, 8.85, 40.68], [-3.06, 5.42, 40.23], [-1.26, 7.36, 38.05], [-1.26, 3.93, 37.57], [-3.06, 5.84, 35.22], [-1.26, 8.77, 34.77], [-1.26, 4.28, 32.46], [-3.09, 7.18, 32.11], [-1.34, 9.26, 29.96], [-1.3, 5.93, 28.71], [0.55, 8.85, 40.68], [0.55, 5.42, 40.23], [2.35, 7.36, 38.05], [2.35, 3.93, 37.57], [0.54, 5.84, 35.22], [2.35, 8.77, 34.77], [2.42, 4.35, 32.49], [0.53, 7.32, 32.28], [2.34, 9.11, 30.16], [2.34, 5.8, 29.11], [-1.26, 2.47, 40.68], [-1.25, 11.8, 40.23], [0.55, 0.98, 38.05], [0.55, 10.31, 37.57], [-1.26, 12.22, 35.22], [0.54, 2.4, 34.77], [0.5, 10.73, 32.6], [7.78, 7.29, 32.11], [0.54, 2.68, 29.73], [0.68, 12.01, 29.63], [4.16, 8.85, 40.68], [4.16, 5.42, 40.23], [5.96, 7.36, 38.05], [-3.06, 10.31, 37.57], [4.15, 5.84, 35.22], [5.96, 8.77, 34.77], [-3.09, 10.59, 32.49], [4.16, 7.23, 32.18], [-3.09, 2.93, 29.86], [6.24, 5.83, 28.86]], "largest_force_eV_per_A": 0.035}, "notes_on_the_results": {"warnings": ["KHgF₃'s bare levels, and so the dipole, are those of its partly filled plane, and may be far from a real surface's. So may the line-up, where the crystals hardly bond.", "The Fermi level has reached r²SCAN's own conduction band, whose carriers hold it back, so the barriers are less sure. The edges are read just behind the relaxed atoms.", "The joined cell has rearranged, moving an atom of F in KHgF₃ by 4.4 Å, and another search could end elsewhere.", "The crystals have begun to react or mix, and the values include that. These atoms have lost at least half of their shortest bonds to their own crystal, and are bonded to the other: 11 F of KHgF₃ (from Hg to Er) and 4 Hg of KHgF₃ (from F to Er).", "Alone, the slab of KHgF₃ has rearranged, moving an atom of F by 1.4 Å. Its bare levels are that slab's, and the work is measured against it.", "In the joined cell, through much of the slab of KHgF₃, some distances between neighbours have changed by about 0.6 Å beyond any strain, so it may no longer have the structure that is named.", "The 4f electrons of Er are held in the core, as for a trivalent atom. The earlier builds, which ran the first relaxations and any first HSE06 run, had pslibrary's PAW files with an added f projector that was set by agreement with VASP."]}, "run_times": ["structure search with the learned potential PET-MAD and D3 (190 atoms): 857 s on 16 vCPUs (AMD EPYC).", "r²SCAN+rVV10 potentials and edges of a bulk crystal in our DFT code (5 atoms): 4 s on 16 vCPUs (AMD EPYC).", "HSE06 band edges of a bulk crystal in our DFT code (5 atoms): 11 s on 16 vCPUs (Intel Xeon).", "r²SCAN+rVV10 relaxation of a slab in our DFT code, 5 runs (50 to 190 atoms): 101 to 3,391 s each on 16 vCPUs (AMD EPYC, Intel Xeon).", "r²SCAN+rVV10 single point of a slab in our DFT code (190 atoms): 533 s on 60 vCPUs (AMD EPYC).", "r²SCAN+rVV10 single point of a slab in our DFT code, 2 runs (50 to 140 atoms): 181 to 636 s each on 16 vCPUs (AMD EPYC, Intel Xeon).", "r²SCAN+rVV10 single point of a slab in our DFT code (190 atoms): 473 s on 60 vCPUs (Intel Xeon).", "r²SCAN+rVV10 single point of a slab in our DFT code (140 atoms): 294 s on 32 vCPUs (Intel Xeon).", "r²SCAN+rVV10 single point of a slab in our DFT code (50 atoms): 247 s on 16 vCPUs (Intel Xeon).", "potentials and band edges of a bulk crystal in our DFT code, in r²SCAN+rVV10 (5 atoms): 3 s on 16 vCPUs (AMD EPYC).", "HSE06 band edges of KHgF₃, at listed points and over the zone, in our DFT code (5 atoms): 9 s on 16 vCPUs (Intel Xeon)."]}